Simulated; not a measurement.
{"property": "structure and energy of a dislocation's core", "host": "InAs", "host_structure": "zinc-blende", "dislocation": "Frank partial of interstitial type", "burgers_vector": "1/3⟨111⟩, 3.53 Å long", "line": "⟨110⟩", "fault_plane": "{111}", "form": "In core: 5/7 ring, with every atom fourfold; As core: a bonding that a classical potential proposed (rings as seen along the line)", "series": "The Frank partial of interstitial type by host and by form, and the dislocations of InAs.", "cell": "A periodic cell of 312 atoms, 8.6 Å long along the line, has two straight dislocations of opposite sign, joined by a ribbon of extrinsic stacking fault. Each lies 22 Å from the nearest other, and the cell was strained to cancel its mean stress, except along the line. The two cores are chemically unlike, and can carry opposite charges, which shifts each one's electrostatic potential.", "method": "Plane-wave PAW DFT, at 0 K, with no vibrations or spin–orbit coupling. Every run has a cutoff of 330 eV (the middle of its fade, and below the program's default for many elements), with the DFT code's larger frozen core for As, and Gaussian smearing of 0.01 eV. r²SCAN relaxed the structures, at its own lattice. The values in HSE06 and LAK are single points on those, scaled for LAK to its own volume. Each supercell's energy follows the DFT code's search for lower electronic states, magnetic ones included. Forces are under 0.005 eV/Å on a 1×1×2 k-mesh that is shifted by a quarter step. The final energies and bands are on Γ-centred meshes, of 1×1×6 in r²SCAN and LAK, and 1×1×4 in HSE06.", "search": "Classical potentials, fitted to other crystals of this sort or to this one, relaxed 7854 starts from elasticity, some after heating. DFT relaxed 3 of their low or well-known forms. The learned potential PET-MAD then relaxed 160 random leaps from the lowest, and DFT relaxed none of its other forms. Only neutral, stoichiometric cells of this period were tried.", "definition": "Energies are for each Å of one dislocation, as the mean of the two. The excess is over the same atoms in the perfect crystal, and depends on this cell. The core's energy is that less the array's anisotropic elastic energy and the fault's, such that a lone dipole of width d along x has 2 E_core + 2 K ln(d/b) + γd. So it depends on the choice of b as the core's radius. The excess volume is the cell's over the crystal's for the same atoms, at the crystal's length along the line.", "known_errors": "This kind of calculation missed its check against measurements. Only 4 of 11 HSE06 level depths were within a factor of 1.5 (median error 61%), and those of partials in CdTe, ZnSe and GaN, which charge each other in these cells, were 680–850% too deep. r²SCAN matched 9 of 11 imaged forms, no better than guessing, missing AlN's edge and GaN's mixed core. Two spacings in CdTe were 1% and 11% too wide. Energies and bond lengths are unchecked. For the lowest forms of 12 partials and Lomer dislocations, a cell with 1.8 times the atoms changed the core's energy by 0.005 eV/Å (2%) on average, and the array's HSE06 gap by 0.05 eV (5%). Split and metallic cores can change several times as much. In 19 random cases, twice as many leaps from another seed found a lower form twice, by up to 0.015 eV/Å (4%), and once missed the first search's, by 0.07 eV/Å (12%). In 58 tests of r²SCAN, PBEsol and RPBE on small cells, these settings gave forces within 0.5% of those at 600 eV with the default cores.", "doubts": ["Some of these results are doubtful; see the notes after them."], "excess_energy_eV_per_ang": {"r²SCAN": 0.78, "HSE06": 0.8, "LAK": 0.833}, "agreement": "They span 0.053 eV/Å, or 7% of their mean size.", "in_r²SCAN": {"core_energy_eV_per_ang": 0.615, "elastic_energy_eV_per_ang": 0.148, "prefactor_K_eV_per_ang": 0.261, "fault_energy_mJ_per_m2": 24, "excess_volume_ang3_per_ang": -0.1, "crystal": {"lattice_ang": {"a": 6.11}, "stiffness_GPa": {"C11": 83, "C12": 45, "C44": 38}}}, "Kohn_Sham_levels": {"about": "In eV above the perfect crystal's valence edge, as the potential at the atoms farthest from the cores places it, and at the mesh's k-points. They include the shifts from the array's strain and its fault. Where has_gap is false, bands overlap or are partly filled. bands has up to four filled and four empty ones that reach into the gap (in a magnetic cell each is one spin's), each as its lowest and highest level, its filling, and at its end nearest mid-gap its shares within 2.3 bonds of the In core and the As core (where an even spread gives 0.11).", "r²SCAN": {"crystal's_gap": 0.08, "highest_filled_level": 0.45, "lowest_empty_level": 0.49, "has_gap": false}, "HSE06": {"crystal's_gap": 0.36, "highest_filled_level": 0.5, "lowest_empty_level": 0.63, "has_gap": false, "sum_of_the_moments'_sizes_muB": 0.42, "bands": [[0.04, 0.37, 1.0, 0.0, 0.92], [0.05, 0.5, 1.0, 0.84, 0.0], [0.05, 0.63, 0.75, 0.68, 0.18], [0.13, 0.65, 0.75, 0.17, 0.75], [0.29, 1.21, 0.25, 0.2, 0.13], [0.3, 1.22, 0.25, 0.2, 0.13]]}, "LAK": {"crystal's_gap": 0.26, "highest_filled_level": 0.46, "lowest_empty_level": 0.52, "has_gap": false}}, "structure_in_r²SCAN": {"about": "z is along the line, and y normal to {111}. The atoms nearest to a core are given as element, x, y and z in Å from its middle, and Löwdin charge in e (less the cell's mean). Atoms count as bonded within 1.2 times the crystal's bond, and like ones that share no unlike neighbour within 1.22 times their covalent radii's sum and 1.4 bonds (1.5 if both lack a neighbour). A core is named after the element of most of its oddly bonded atoms.", "cell_ang": [[22.48, -22.81, 0.0], [22.63, 22.81, 0.21], [0.0, 0.0, 8.64]], "In core": {"period_ang": 4.32, "in_8.64_ang_of_line": {"rings_of_3_4_5_or_7_atoms": {"5": 4, "7": 6}, "atoms_without_their_four_usual_neighbours": {"In bonded to 2 As and 2 In": 4}}, "shortest_and_longest_bonds_ang": {"In–As": [2.57, 2.86], "In–In": [2.83, 2.9]}, "least_and_greatest_bond_angle_deg": [81, 139], "least_and_greatest_Voronoi_volume_percent_over_the_crystal's": [-9.2, 9.6], "electron's_potential_energy_around_it_over_the_far_atoms'_eV": 0.02, "atoms": ["In 0.85 -0.89 0.51 0.13", "In 0.85 -0.90 4.85 0.13", "In 1.51 0.87 2.65 0.10", "In 1.54 0.87 6.95 0.10", "As -1.35 -1.85 1.73 -0.28", "As -1.35 -1.85 6.05 -0.28", "In -2.50 -0.65 3.93 0.28", "In -2.50 -0.65 8.25 0.27", "As -2.31 2.19 8.51 -0.27", "As -2.31 2.19 4.20 -0.27", "As 1.31 3.42 2.21 -0.26", "As 1.31 3.42 6.53 -0.26", "In -0.12 3.85 0.03 0.29", "As 2.72 -2.73 0.14 -0.29", "As 2.72 -2.73 4.47 -0.29", "In -0.12 3.85 4.35 0.29", "As 4.08 0.48 2.34 -0.28", "As 4.11 0.48 6.67 -0.28", "In 4.07 -2.11 2.30 0.27", "In 4.10 -2.11 6.63 0.28", "In -1.25 -4.56 1.87 0.28", "In -1.25 -4.56 6.19 0.28", "In -3.62 3.09 2.04 0.27", "In -3.62 3.09 6.36 0.27"]}, "As core": {"period_ang": 8.64, "in_8.64_ang_of_line": {"rings_of_3_4_5_or_7_atoms": {"4": 1, "5": 4, "7": 7}, "atoms_without_their_four_usual_neighbours": {"As bonded to 1 As and 2 In": 1, "As bonded to 1 As and 3 In": 1, "As bonded to 2 As and 2 In": 2, "In bonded to 5 As": 1}}, "shortest_and_longest_bonds_ang": {"In–As": [2.55, 2.97], "As–As": [2.39, 2.46]}, "least_and_greatest_bond_angle_deg": [75, 144], "least_and_greatest_Voronoi_volume_percent_over_the_crystal's": [-11.7, 12.2], "electron's_potential_energy_around_it_over_the_far_atoms'_eV": 0.02, "atoms": ["As -0.19 -0.12 0.60 -0.19", "As -0.34 -0.20 4.07 -0.06", "As -0.43 -1.18 6.32 -0.16", "In 1.79 0.73 2.22 0.26", "As -1.21 -1.51 2.26 0.02", "In 2.00 0.44 6.54 0.29", "In -2.07 1.74 0.28 0.24", "In -2.22 1.71 4.37 0.24", "As 3.19 -0.41 4.28 -0.24", "As 3.22 -0.42 0.12 -0.25", "In -3.13 -1.13 6.62 0.26", "As -3.39 1.40 6.67 -0.29", "As 1.82 3.28 6.56 -0.27", "In -0.50 -3.89 6.41 0.26", "As -3.68 1.35 2.27 -0.29", "As 1.90 3.46 2.24 -0.27", "In -3.79 -1.19 2.25 0.24", "In -0.60 -4.10 2.17 0.26", "In 3.12 -3.14 0.02 0.28", "In 3.14 -3.16 4.31 0.28", "As 0.77 -4.55 8.62 -0.27", "In 0.76 4.57 4.41 0.28", "In 0.77 4.58 0.07 0.28", "As -1.86 4.31 4.38 -0.27", "As 0.84 -4.65 4.29 -0.28", "As -1.85 4.35 0.11 -0.28", "As -4.45 -2.13 4.56 -0.28", "As -4.48 -2.16 8.61 -0.27"]}}, "notes_on_the_results": {"doubts": ["In r²SCAN this cell has little or no gap, so its energy and structure may depend on the few k-points along the line, and a hybrid's gap or moments there can be false."]}, "run_times": ["r²SCAN relaxations of a clean dipole's atoms and cell, in the DFT code, 3 runs (312 atoms): 70 to 92 s each on one H200.", "r²SCAN single point of a clean dipole, with a search for lower electronic states, in the DFT code (312 atoms): 82 s on one H200.", "HSE06 single point of a clean dipole, with a search for lower electronic states, in the DFT code (312 atoms): 229 s on one H100.", "LAK single point of a clean dipole, with a search for lower electronic states, in the DFT code (312 atoms): 127 s on one H200.", "r²SCAN relaxations of the stacking fault alone, in the DFT code (14 atoms): 83 s on 8 vCPUs (AMD EPYC).", "a search for other forms of the cores, with the learned potential PET-MAD (312 atoms): 538 s on 16 vCPUs (AMD EPYC).", "r²SCAN single point of the perfect supercell, with a search for lower electronic states, in the DFT code (288 atoms): 27 s on one H200.", "HSE06 single point of the perfect supercell, with a search for lower electronic states, in the DFT code (288 atoms): 36 s on one H200.", "LAK single point of the perfect supercell, with a search for lower electronic states, in the DFT code (288 atoms): 32 s on one H100."]}